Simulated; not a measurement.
{"formula": "CsInSb", "space_group": "C2/m", "property": "Bader charges", "method": {"name": "r²SCAN+rVV10, with Bader's analysis of the density", "program": "our DFT code", "known_error": "In our tests on over 100 crystals, our DFT code's and VASP's mean charges of an element differed by 0.01 e in the median, and by about 0.3 e at most, in perchlorates, where our DFT code's match a calculation with all the electrons."}, "notes": ["A Bader charge is not an oxidation state: in a salt it's usually smaller, and in an alloy it also counts how the atoms share the space.", "Our own script averages the atoms' charges, and gives any maximum of the density on a bond between two like atoms of a non-metal or metalloid to those atoms.", "The values leave out spin–orbit coupling."], "caution": "The crystal's structure or ground state is in some doubt; see the notes after the results.", "structure": {"cell": {"a": 12.305, "b": 4.667, "c": 9.224, "beta": 122.09}, "sites": [["Cs", "4i", 0.0683, 0, 0.3566], ["In", "4i", 0.3635, 0, 0.9588], ["Sb", "4i", 0.2947, 0, 0.2214]], "relaxed_in": "r²SCAN+rVV10", "starting_structure": "a guess, made by putting other elements into another crystal's structure, and relaxing or resizing it with learned potentials"}, "values": {"mean_charges_e": {"Cs": 0.69, "In": 0.23, "Sb": -0.92}, "mean_basin_volumes_Å3": {"Cs": 38.3, "In": 30.1, "Sb": 43.8}}, "ground_state": {"method": "r²SCAN+rVV10", "program": "our DFT code", "energy_above_hull_meV_per_atom": 0, "magnetic_order": "none"}, "notes_on_the_results": {"notes": ["The remaining notes are on the crystal's structure and ground state.", "Learned potentials relaxed some other structures of this formula and put them higher, and DFT didn't calculate them, so one may still be lower.", "In r²SCAN+rVV10, a gap as narrow as this crystal's is often half the real one, or less."]}, "run_times": {"this_property": ["Our DFT code, r²SCAN+rVV10 single point with Bader charges (6 atoms, 180 k-points): 40 s on 4 vCPUs (Intel Xeon)."]}}